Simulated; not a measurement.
{"series": "On HfF₄(100) with one added HfF₄ unit, one Hf atom takes one py after another", "what_changes": "their number", "about": "These values are gathered from the members' own records, and the series may have further members that aren't given here. A pair of members is compared in the methods that have both. The methods disagree on it if two put it in opposite orders, each by more than any stated margin, and it's otherwise too close to tell if one is within that margin. Signs are counted likewise. A percentage is null where the mean size is within the margin. Agreement between methods doesn't show that they're right.", "quantities": [{"quantity": "the energy to take up the last ligand, in eV", "methods_and_checks": ["A model of a step in thermal atomic layer etching. Materials and reagents are varied systematically, so this pair needn't be a known or workable etch. Each value is the energy of its equation's right side less the left, so a large positive one is a very unfavourable step. What isn't in square brackets is a gas. Each gas is the one written molecule, though some would condense or form dimers, as those of Al and Ga do strongly. Plane-wave PAW DFT, with no zero-point terms. Learned potentials proposed the structures, r²SCAN+rVV10 converged them, and any other method is a single point on those. RPBE has no dispersion term, so can put a state that dispersion binds, as it does a large adsorbed molecule, far too high. This sort of step hasn't been checked against measurements on surfaces. With two or more ligands on the atom, one search alone can miss a far lower form. "], "members": [{"member": "1", "note": "[surface] + pyridine → [Hf with 1 py]. It starts from a rebuilt surface, 0.09 eV below the prepared one in r²SCAN+rVV10, in which the Hf atom has 6 F as neighbours. HSE06-D3(BJ), rev-vdW-DF2 and above all RPBE put the prepared surface below the rebuilt one, which shifts their values wherever only one side is rebuilt. With 1 py, 1 of the surface's own F has gone to a new site, and that state's energy includes this, on which the methods can differ much. py is pyridine.", "r²SCAN+rVV10": -1.74, "HSE06-D3(BJ)": -1.78, "rev-vdW-DF2": -1.64, "ωB97M-V": -1.66}, {"member": "2", "note": "[Hf with 1 py] + pyridine → [Hf with 2 py]. It starts from a rebuilt surface, 0.09 eV below the prepared one in r²SCAN+rVV10, in which the Hf atom has 6 F as neighbours. HSE06-D3(BJ), rev-vdW-DF2 and above all RPBE put the prepared surface below the rebuilt one, which shifts their values wherever only one side is rebuilt. With 1 py, 1 of the surface's own F has gone to a new site, and that state's energy includes this, on which the methods can differ much. With 2 py, 1 of the surface's own F has gone to a new site, and that state's energy includes this, on which the methods can differ much. py is pyridine.", "r²SCAN+rVV10": -1.62, "HSE06-D3(BJ)": -1.58, "rev-vdW-DF2": -1.45, "RPBE": -0.59, "ωB97M-V": -1.69}]}, {"quantity": "the energy for the atom to leave with its ligands, in eV", "methods_and_checks": ["A model of a step in thermal atomic layer etching. Materials and reagents are varied systematically, so this pair needn't be a known or workable etch. Each value is the energy of its equation's right side less the left, so a large positive one is a very unfavourable step. What isn't in square brackets is a gas. Each gas is the one written molecule, though some would condense or form dimers, as those of Al and Ga do strongly. Plane-wave PAW DFT, with no zero-point terms. Learned potentials proposed the structures, r²SCAN+rVV10 converged them, and any other method is a single point on those. RPBE has no dispersion term, so can put a state that dispersion binds, as it does a large adsorbed molecule, far too high. This sort of step hasn't been checked against measurements on surfaces. With two or more ligands on the atom, one search alone can miss a far lower form. "], "members": [{"member": "1", "note": "[Hf with 1 py] → [vacancy] + HfF₄(py). It starts from a rebuilt surface, 0.09 eV below the prepared one in r²SCAN+rVV10, in which the Hf atom has 6 F as neighbours. HSE06-D3(BJ), rev-vdW-DF2 and above all RPBE put the prepared surface below the rebuilt one, which shifts their values wherever only one side is rebuilt. With 1 py, 1 of the surface's own F has gone to a new site, and that state's energy includes this, on which the methods can differ much.", "r²SCAN+rVV10": 2.75, "HSE06-D3(BJ)": 2.27, "rev-vdW-DF2": 1.85, "RPBE": -0.39, "ωB97M-V": 2.74}, {"member": "2", "note": "[Hf with 2 py] → [vacancy] + HfF₄(py)₂. It starts from a rebuilt surface, 0.09 eV below the prepared one in r²SCAN+rVV10, in which the Hf atom has 6 F as neighbours. HSE06-D3(BJ), rev-vdW-DF2 and above all RPBE put the prepared surface below the rebuilt one, which shifts their values wherever only one side is rebuilt. With 2 py, 1 of the surface's own F has gone to a new site, and that state's energy includes this, on which the methods can differ much.", "r²SCAN+rVV10": 3.3, "HSE06-D3(BJ)": 2.84, "rev-vdW-DF2": 2.35, "RPBE": -0.28, "ωB97M-V": 3.33}], "agreement": {"margin": 0.03, "all methods but RPBE": {"on_each_member's_sign": {"agree": 2, "disagree": 0}, "on_each_pair's_order": {"agree": 1, "disagree": 0}}, "all methods": {"on_each_member's_sign": {"agree": 0, "disagree": 2}, "on_each_pair's_order": {"agree": 1, "disagree": 0}}, "HSE06-D3(BJ) against r²SCAN+rVV10": {"on_each_member's_sign": {"agree": 2, "disagree": 0}, "on_each_pair's_order": {"agree": 1, "disagree": 0}, "mean_difference": -0.47, "mean_absolute_difference_as_percent_of_the_mean_size": 15.5, "mean_absolute_difference_in_changes_between_members_as_percent_of_their_mean_size": 3.6}, "rev-vdW-DF2 against r²SCAN+rVV10": {"on_each_member's_sign": {"agree": 2, "disagree": 0}, "on_each_pair's_order": {"agree": 1, "disagree": 0}, "mean_difference": -0.925, "mean_absolute_difference_as_percent_of_the_mean_size": 30.6, "mean_absolute_difference_in_changes_between_members_as_percent_of_their_mean_size": 9.1}, "ωB97M-V against r²SCAN+rVV10": {"on_each_member's_sign": {"agree": 2, "disagree": 0}, "on_each_pair's_order": {"agree": 1, "disagree": 0}, "mean_difference": 0.01, "mean_absolute_difference_as_percent_of_the_mean_size": 0.7, "mean_absolute_difference_in_changes_between_members_as_percent_of_their_mean_size": 7.3}, "RPBE against r²SCAN+rVV10": {"on_each_member's_sign": {"agree": 0, "disagree": 2}, "on_each_pair's_order": {"agree": 1, "disagree": 0}, "mean_difference": -3.36, "mean_absolute_difference_as_percent_of_the_mean_size": 111.1, "mean_absolute_difference_in_changes_between_members_as_percent_of_their_mean_size": 80.0}}}, {"quantity": "the energy of the whole removal from this site, in eV", "methods_and_checks": ["A model of a step in thermal atomic layer etching. Materials and reagents are varied systematically, so this pair needn't be a known or workable etch. Each value is the energy of its equation's right side less the left, so a large positive one is a very unfavourable step. What isn't in square brackets is a gas. Each gas is the one written molecule, though some would condense or form dimers, as those of Al and Ga do strongly. Plane-wave PAW DFT, with no zero-point terms. Learned potentials proposed the structures, r²SCAN+rVV10 converged them, and any other method is a single point on those. RPBE has no dispersion term, so can put a state that dispersion binds, as it does a large adsorbed molecule, far too high. This sort of step hasn't been checked against measurements on surfaces. With two or more ligands on the atom, one search alone can miss a far lower form. "], "members": [{"member": "1", "note": "[surface] + pyridine → [vacancy] + HfF₄(py). It starts from a rebuilt surface, 0.09 eV below the prepared one in r²SCAN+rVV10, in which the Hf atom has 6 F as neighbours. HSE06-D3(BJ), rev-vdW-DF2 and above all RPBE put the prepared surface below the rebuilt one, which shifts their values wherever only one side is rebuilt.", "r²SCAN+rVV10": 1.01, "ωB97M-V": 1.08}, {"member": "2", "note": "[surface] + 2 pyridine → [vacancy] + HfF₄(py)₂. It starts from a rebuilt surface, 0.09 eV below the prepared one in r²SCAN+rVV10, in which the Hf atom has 6 F as neighbours. HSE06-D3(BJ), rev-vdW-DF2 and above all RPBE put the prepared surface below the rebuilt one, which shifts their values wherever only one side is rebuilt.", "r²SCAN+rVV10": -0.07, "ωB97M-V": -0.02}]}, {"quantity": "the energy of the whole removal from the bulk crystal, in eV", "methods_and_checks": ["A model of a step in thermal atomic layer etching. Materials and reagents are varied systematically, so this pair needn't be a known or workable etch. Each value is the energy of its equation's right side less the left, so a large positive one is a very unfavourable step. What isn't in square brackets is a gas. Each gas is the one written molecule, though some would condense or form dimers, as those of Al and Ga do strongly. Plane-wave PAW DFT, with no zero-point terms. Learned potentials proposed the structures, r²SCAN+rVV10 converged them, and any other method is a single point on those. RPBE has no dispersion term, so can put a state that dispersion binds, as it does a large adsorbed molecule, far too high. This sort of step hasn't been checked against measurements on surfaces. With two or more ligands on the atom, one search alone can miss a far lower form. "], "members": [{"member": "1", "note": "[Hf's share of the crystal] + pyridine → HfF₄(py).", "r²SCAN+rVV10": 1.53, "HSE06-D3(BJ)": 1.26, "rev-vdW-DF2": 0.92, "ωB97M-V": 1.58}, {"member": "2", "note": "[Hf's share of the crystal] + 2 pyridine → HfF₄(py)₂.", "r²SCAN+rVV10": 0.45, "HSE06-D3(BJ)": 0.26, "rev-vdW-DF2": -0.03, "RPBE": -0.69, "ωB97M-V": 0.48}]}]}